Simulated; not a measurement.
{"property": "ideal tensile strength", "host": "Bi2O2Se", "host_structure": "anti-ThCr2Si2-type", "load": "tension along [1 1 0]", "series": ["Ideal strengths of anti-ThCr2Si2-type Bi2O2Se", "The ideal strength of anti-ThCr2Si2-type crystals in tension along [1 1 0]"], "definition": "The crystal is stretched along [1 1 0], which is z, with its atoms and the other five stresses relaxed. The x axis is along [0 0 1]. The ideal strength is the first peak of the true stress against the engineering strain, along a path that keeps the cell's periodicity and the symmetry that the load leaves. It is an upper bound for a crystal with no defects, and real ones usually fail far below it.", "method": "r²SCAN, PBEsol and RPBE each relaxed the crystal and followed its own path, in VASP 6.6.1 (a patched build), in a cell of 5 atoms with 256 k-points and Gaussian smearing of 0.07 eV. All values are from plane waves to 600 eV and the PAW datasets Bi_d_GW, O_GW_new and Se_GW. Stresses were corrected for the basis's Pulay stress. An optimiser of ours relaxed whatever the load's symmetry leaves free, until what was left should change the stress by about 1% or 0.02 GPa, though a point, even the peak, can be some 6% high where the crystal is about to give way. The highest point was then nudged, within that symmetry, and relaxed again more tightly. A fall of under 2% or 0.03 GPa isn't counted as a peak. The peak is the highest calculated point, so its strain can be off by half a step, and its stress can be about 2% low. HSE06 is a single point at r²SCAN's peak, on 32 k-points. Its stress is the slope of its energy along that path, with r²SCAN's change to the finer mesh added, so it only estimates its own peak. The runs had no spin, and at the highest stress a start from parallel moments found no lower state. r²SCAN's path was tested near its highest stress, and further back if it was unstable there. The test took the phonons by finite displacements (Phonopy), at the 4 wavevectors of a supercell of 20 atoms with 18 k-points, and long waves in every direction from the elastic constants under that stress. It misses instabilities at other wavevectors, and any that has healed by that strain. Wavevectors are in the conventional cell's reciprocal vectors. A long wave's stiffness isn't given where a phonon at Γ is imaginary. Gaps are those on the k-mesh. There is no spin–orbit coupling, zero-point motion or temperature.", "known_errors": "On the cases calculated so far, the main method missed its check against published measurements, most of them taken from abstracts or at second hand: the limit in tension should be at least the strength of the best whiskers, nanowires and sheets, and was 2.4 times that at the median of 31 axes. But it was over 10% below in 5, mostly fcc metals along [1 1 0], whose measurements are themselves doubtful. Over all, the order was right in 84% of the pairs whose measurements differ by over 30%. In a sample of cases, a finer k-mesh with less smearing moved most peaks by under 1%, but several metals' by up to 7%. Where a curve pauses, the mesh can also decide whether that pause counts as the first peak, and so change the value severalfold. Single points in a second code, our DFT code, on the same structures gave most peak stresses within 2%, and all over 1 GPa within 6%. Where PBEsol's peak was estimated in the same way as HSE06's, as a test, it missed that functional's own by 1% at the median, but by over 10% in a few cases.", "peak_stress_GPa": {"r2SCAN": 22.5, "PBEsol": 19.8, "RPBE": 18.4, "HSE06": 23.0}, "strain_at_the_peak_percent": {"r2SCAN": 28.6, "PBEsol": 27.5, "RPBE": 30.0}, "how_the_path_ends": {"r2SCAN and RPBE": "The stress passes through a smooth peak.", "PBEsol": "The stress falls steeply or the crystal gives way between the peak and a strain of 28.1%."}, "peak_stress_over_modulus_under_this_load_r2SCAN": 0.142, "unstrained_crystal": {"space_group": "I4/mmm (139)", "conventional_cell_to_which_the_indices_refer": {"r2SCAN": {"a_ang": 3.895, "c_ang": 12.293}, "PBEsol": {"a_ang": 3.875, "c_ang": 12.157}, "RPBE": {"a_ang": 3.961, "c_ang": 12.577}}, "modulus_under_this_load_from_the_elastic_constants_r2SCAN_GPa": 158, "the_same_from_a_parabola_through_the_path's_first_three_points_r2SCAN_GPa": 158, "structure_r2SCAN": {"cell_ang": [[6.146, -2.754, 0.0], [6.146, 2.754, 0.0], [-6.146, 0.0, 2.754]], "atoms_ang": ["Bi 4.333 0.000 0.000", "Bi 7.960 0.000 0.000", "O 3.073 -1.377 1.377", "O 3.073 1.377 1.377", "Se 0.000 0.000 0.000"]}}, "path_r2SCAN": {"columns": ["strain_percent", "stress_GPa", "energy_meV_per_atom", "volume_change_percent", "strain_along_x_percent", "strain_along_y_percent", "the_O–O_bond_that_stretches_most_ang", "gap_eV"], "rows": ["0.0 | -0.01 | 0.0 | 0.0 | 0.0 | 0.0 | 2.754 | 0.83", "1.0 | 1.53 | 0.9 | 0.5 | -0.2 | -0.2 | 2.781 | 0.77", "2.5 | 3.7 | 5.4 | 1.3 | -0.6 | -0.6 | 2.823 | 0.68", "5.0 | 6.95 | 20.7 | 2.6 | -1.1 | -1.2 | 2.892 | 0.5", "7.5 | 9.76 | 44.4 | 4.0 | -1.6 | -1.7 | 2.96 | 0.32", "10.0 | 12.2 | 75.2 | 5.4 | -2.1 | -2.1 | 3.029 | 0.14", "12.5 | 14.2 | 111.8 | 6.8 | -2.6 | -2.6 | 3.098 | 0.0", "15.0 | 16.0 | 153.3 | 8.1 | -3.3 | -2.8 | 3.167 | 0.0", "17.5 | 17.5 | 199.0 | 9.4 | -3.8 | -3.2 | 3.236 | 0.0", "20.0 | 18.9 | 248.2 | 10.7 | -4.6 | -3.4 | 3.305 | 0.0", "22.5 | 20.1 | 300.4 | 11.8 | -5.4 | -3.5 | 3.373 | 0.0", "25.0 | 21.2 | 354.9 | 13.1 | -6.4 | -3.4 | 3.442 | 0.0", "27.5 | 22.0 | 411.4 | 13.8 | -8.1 | -2.9 | 3.511 | 0.0", "28.6 | 22.5 | 438.0 | 14.1 | -8.8 | -2.7 | 3.543 | 0.0", "30.0 | 22.0 | 469.0 | 13.4 | -12.1 | -0.8 | 3.58 | 0.0", "31.2 | 15.9 | 473.8 | 10.6 | -24.0 | 10.8 | 3.614 | 0.0", "32.5 | 16.7 | 493.6 | 11.4 | -24.1 | 10.9 | 3.649 | 0.0"]}, "tests_of_stability_r2SCAN": {"columns": ["strain_percent", "lowest_phonon"], "rows": ["1.0 | 0.72i THz at Γ", "2.5 | 1.24i THz at Γ", "5.0 | 1.81i THz at Γ", "10.0 | 2.53i THz at q = (0, 0, 1)", "17.5 | 4.93i THz at q = (0, 0, 1)", "27.5 | 8.68i THz at q = (0, 0, 1)"]}, "path_PBEsol_strain_percent_and_stress_GPa": "0.0 0.01; 1.0 1.53; 2.5 3.67; 5.0 6.83; 7.5 9.5; 10.0 11.8; 12.5 13.7; 15.0 15.4; 17.5 16.7; 20.0 17.8; 22.5 18.9; 25.0 19.7; 27.5 19.8; 28.1 18.8", "path_RPBE_strain_percent_and_stress_GPa": "0.0 -0.01; 1.0 1.25; 2.5 3.03; 5.0 5.68; 7.5 7.91; 10.0 9.88; 12.5 11.6; 15.0 13.0; 17.5 14.2; 20.0 15.3; 22.5 16.3; 25.0 17.2; 27.5 18.1; 29.2 18.4; 30.0 18.4; 30.6 18.3; 31.2 12.1; 32.5 12.7", "at_the_highest_stress_r2SCAN": {"space_group": "Fmmm (69)", "stresses_xx_yy_zz_yz_xz_xy_GPa_tension_positive": [0.0, -0.01, 22.5, 0.0, 0.0, 0.0], "bonds_in_the_cell_with_their_lengths_unstrained_and_here_ang": ["2 O–O: 2.75 to 3.54", "4 Bi–Se: 3.30 to 3.98", "2 Se–Se: 3.89 to 4.44", "8 Bi–O: 2.32 to 2.43", "4 Bi–Se: 3.30 to 3.23", "2 O–O: 2.75 to 2.68"], "structure": {"cell_ang": [[5.604, -2.679, 0.0], [5.604, 2.679, 0.0], [-5.604, 0.0, 3.543]], "atoms_ang": ["Bi 3.796 0.000 0.000", "Bi 7.412 0.000 0.000", "O 2.802 -1.340 1.771", "O 2.802 1.340 1.771", "Se 0.000 0.000 0.000"]}}, "gaps_there_on_HSE06's_mesh_eV": {"HSE06": 0.0, "r2SCAN": 0.0}, "run_times": ["r²SCAN relaxation of the crystal, in VASP (5 atoms): 398 s on 16 vCPUs (AMD EPYC).", "r²SCAN relaxations along the path, in VASP, 3 runs (5 atoms): 340 to 1,548 s each on 16 vCPUs (AMD EPYC, Intel Xeon).", "r²SCAN single point at the peak, and a trial of moments, in VASP (5 atoms): 213 s on 16 vCPUs (AMD EPYC).", "HSE06 single point at the peak, in VASP (5 atoms): 489 s on 32 vCPUs (AMD EPYC).", "r²SCAN single point at the peak, in VASP (5 atoms): 30 s on 16 vCPUs (AMD EPYC).", "r²SCAN phonons and stiffness of the unstrained crystal, in VASP (20 atoms): 1,298 s on 32 vCPUs (AMD EPYC).", "r²SCAN phonons and stiffness of the strained crystal, in VASP, 6 runs (20 atoms): 968 to 1,253 s each on 32 vCPUs (AMD EPYC, Intel Xeon).", "PBEsol relaxation of the crystal, in VASP (5 atoms): 59 s on 16 vCPUs (Intel Xeon).", "PBEsol relaxations along the path, in VASP (5 atoms): 1,047 s on 16 vCPUs (Intel Xeon).", "RPBE relaxation of the crystal, in VASP (5 atoms): 72 s on 16 vCPUs (Intel Xeon).", "RPBE relaxations along the path, in VASP, 2 runs (5 atoms): 109 to 1,255 s each on 16 vCPUs (AMD EPYC, Intel Xeon)."]}